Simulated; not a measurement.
{"material": "F-43m GaP(110) on F-43m InAs(110)", "family": "junctions of semiconductors and insulators", "design": {"substrate": "InAs", "film": "GaP", "fit": 1}, "method": "One abrupt interface between two stoichiometric slabs in vacuum, at 0 K, with the film strained to the substrate. Indices are on the axes of each space group's standard setting. Each crystal was relaxed beforehand in r²SCAN+rVV10 in VASP. The learned potential PET-MAD ranked its faces and endings, and with D3 chose the arrangement, and but for magnetic metals and some other magnets set the film's thinning and inner displacements and each slab's far face, which DFT holds as they are. r²SCAN+rVV10 in our DFT code (PAW, 480 eV, dipole correction) relaxed up to 6 Å on each side of the interface, and the same atoms of each slab alone, for up to three pairs of endings. The values are those of the pair with the highest work of separation less the cost of its two cuts, which is the potential's less what the bare slabs gain in DFT. Band edges are those of the unstrained bulk crystals in HSE06, plus any spin–orbit shift from r²SCAN in VASP, lined up by the atoms' potentials in each slab's middle, and followed to the interface along any field there.", "check_against_measurements": {"summary": "The valence offsets were compared with published measurements on 103 pairs, whatever face was measured, and the conduction offsets on 40, many of them derived from measured gaps. They were 0.91 and 0.93 eV off (root mean square). Half of the valence offsets were within 0.38 eV, but 19 missed by over 1 eV, and the worst by 3.9 eV. Sorted afterwards, those with a face that is said to be made neutral by a partly filled plane, or with a warning of a field, did no better than predicting no change, and those with a gap of over 6 eV were about 1.2 eV off. The work and the dipole are unchecked. About a fifth of the library was added after this comparison: most of its magnets, ordered alloys and semimetals, every crystal of over 24 atoms, and those with Pr, Nd or a noble gas.", "properties": {"valence offset": {"bar": "missed, with a mean error in a change of 0.92 eV, against a bar of 0.35 and 1.76 for predicting no change", "least_change_taken_as_resolved": "0.95 eV"}, "conduction offset": {"bar": "missed, with a mean error in a change of 0.70 eV, against a bar of 0.35 and 1.42 for predicting no change", "least_change_taken_as_resolved": "0.95 eV"}}}, "known_limit": "Our DFT code often warns that a k-mesh, which is shifted off Γ, lacks the crystal's symmetry. For 107 bulk crystals with that warning, the HSE06 gaps were within 0.1 eV of VASP's. Its effect on the slabs is untested.", "warnings": ["Nothing tests how far the two crystals would react in time, or whether this interface could be grown. Other faces, endings or oxygen contents can give very different values."], "caution": "Some of these results are doubtful; see the notes after them.", "substrate": {"formula": "InAs", "space_group": "F-43m", "lattice_lengths_A": [6.088, 6.088, 6.088], "face": "(110)", "cells_in_the_ending": 1, "outer_planes_before_relaxing": "InAs, InAs at 2.2 Å", "on_the_relaxed_bare_face": "each element's outermost atom lies at a depth of 0.0 Å for As and 0.7 Å for In", "hse06_gap_eV": 0.29, "r2scan_rvv10_gap_without_spin_orbit_coupling_eV": 0.12, "spin_orbit_coupling_included": true, "bare_ionisation_energy_eV": 5.13, "bare_electron_affinity_eV": 4.84}, "film": {"formula": "GaP", "space_group": "F-43m", "lattice_lengths_A": [5.434, 5.434, 5.434], "face": "(110)", "cells_in_the_ending": 1, "outer_planes_before_relaxing": "GaP, GaP at 1.9 Å", "on_the_relaxed_bare_face": "each element's outermost atom lies at a depth of 0.0 Å for P and 0.6 Å for Ga", "note": "The lattice lengths are the unstrained crystal's, and the bare levels the strained film's.", "hse06_gap_eV": 2.21, "r2scan_rvv10_gap_without_spin_orbit_coupling_eV": 1.79, "spin_orbit_coupling_included": true, "bare_ionisation_energy_eV": 5.66, "bare_electron_affinity_eV": 3.44}, "fit": "4 cells of GaP(110) on 3 of InAs(110), with [1-10] along [1-1-2], in 78.6 Å² and 146 atoms; the film is strained by −3.0% and −3.0% in the plane and +1.9% along its normal", "values": {"valence_offset_eV": -0.26, "conduction_offset_eV": 1.66, "work_of_separation_J_per_m2": 0.75, "shortest_distance_across_A": 2.33, "interface_dipole_eV": 0.27, "alignment": "straddling (type I), with the lower conduction edge in InAs and the higher valence edge in InAs"}, "standard_errors": {}, "definitions": {"valence_offset_eV": "The film's valence edge less the substrate's.", "conduction_offset_eV": "The film's conduction edge less the substrate's.", "work_of_separation_J_per_m2": "The energy to part the interface into two relaxed slabs, with the film still strained.", "shortest_distance_across_A": "The shortest distance between an atom of the substrate and one of the film.", "interface_dipole_eV": "How far joining raises the film's levels against the substrate's, from where a common vacuum level puts them."}, "search": ["the learned potential PET-MAD, with D3's dispersion, relaxed 32 placings, and has a work of separation of 0.74 J/m² for this one", "InAs ends, before relaxing and in one cell of its face, in InAs, InAs at 2.2 Å", "GaP ends, before relaxing and in one cell of its face, in GaP, GaP at 1.9 Å"], "other_endings": [], "bonding": "shortest distance across 2.33 Å (P–As, the film's atom first); contacts within 1.17 times their covalent radii and 0.7 Å of both atoms' shortest: P–As 1.3 per nm² at 2.33 Å, Ga–As 2.5 per nm² at 2.48–2.49 Å, P–In 2.5 per nm² at 2.56–2.73 Å, Ga–In 2.5 per nm² at 2.60–3.03 Å", "structure": {"cell_A": [[4.305, 6.088, 0.0], [-8.609, 6.088, 0.0], [0.0, 0.0, 56.0]], "symbols": "In As In As In As In As In As In As In As In As In As In As In As In As In As In As In As In As In As In As In As In As In As In As In As In As In As In As In As In As In As In As In As In As In As Ga P Ga P Ga P Ga P Ga P Ga P Ga P Ga P Ga P Ga P Ga P Ga P Ga P Ga P Ga P Ga P Ga P Ga P Ga P Ga P Ga P Ga P Ga P Ga P Ga P Ga P Ga P Ga P Ga P Ga P Ga P Ga P Ga P Ga P Ga P Ga P Ga P Ga P Ga P Ga P", "substrate_atoms": 66, "positions_from_the_learned_potential_A": [[-4.3, 6.52, 7.84], [-2.15, 7.81, 7.11], [-2.14, 9.12, 9.42], [-4.3, 10.64, 9.54], [-4.3, 6.11, 11.7], [-2.15, 7.64, 11.64], [-2.15, 9.13, 13.81], [-4.3, 10.65, 13.81], [-4.3, 6.09, 15.97], [-2.15, 7.61, 15.97], [-2.15, 9.13, 18.12], [-4.3, 4.57, 18.12], [-4.3, 6.09, 20.27], [-2.15, 7.61, 20.27], [-2.15, 9.13, 22.42], [-4.3, 10.65, 22.42], [-4.27, 6.15, 24.5], [-2.15, 7.68, 24.66], [-2.2, 9.34, 26.78], [-4.35, 10.83, 26.85], [-4.13, 5.97, 28.79], [-2.04, 7.56, 28.73], [0.0, 0.43, 7.84], [-6.45, 7.81, 7.11], [-6.45, 9.12, 9.42], [0.01, 4.55, 9.54], [0.0, 0.02, 11.7], [-6.45, 7.64, 11.64], [-6.46, 9.13, 13.81], [0.0, 4.57, 13.81], [-4.3, 12.18, 15.97], [-6.46, 7.61, 15.97], [2.15, 3.04, 18.12], [-4.3, 10.65, 18.12], [0.0, 0.0, 20.27], [-6.46, 7.61, 20.27], [2.15, 3.04, 22.42], [0.0, 4.57, 22.42], [-8.6, 6.08, 24.57], [-6.44, 7.6, 24.54], [-6.32, 9.11, 26.68], [0.01, 4.33, 26.57], [-0.21, 0.45, 28.88], [-6.23, 7.46, 28.75], [0.0, 6.52, 7.84], [-2.15, 1.72, 7.11], [-2.14, 3.03, 9.42], [-4.3, 4.55, 9.54], [0.0, 6.11, 11.7], [-2.15, 1.55, 11.64], [-2.15, 3.04, 13.81], [-4.3, 4.57, 13.81], [-0.0, 6.09, 15.97], [2.15, 7.61, 15.97], [-2.15, 3.04, 18.12], [-0.0, 4.57, 18.12], [0.0, 6.09, 20.27], [2.15, 7.61, 20.27], [-2.15, 3.04, 22.42], [-4.3, 4.57, 22.42], [-0.05, 6.07, 24.58], [2.13, 7.53, 24.52], [-2.24, 2.97, 26.62], [-4.27, 4.59, 26.61], [-0.03, 5.63, 28.78], [1.73, 7.61, 28.78], [1.47, 5.68, 48.26], [-0.55, 4.82, 48.89], [-1.44, 5.46, 46.78], [2.83, 4.72, 46.66], [1.77, 5.47, 44.71], [-0.42, 4.73, 44.76], [-1.44, 5.45, 42.78], [2.83, 4.72, 42.78], [1.78, 5.45, 40.83], [-0.4, 4.72, 40.83], [-1.44, 5.45, 38.87], [2.83, 4.72, 38.87], [1.78, 5.45, 36.91], [-0.4, 4.72, 36.91], [-1.44, 5.49, 34.99], [2.84, 4.72, 34.93], [1.82, 5.45, 32.93], [-0.37, 4.72, 33.09], [-1.26, 5.37, 31.07], [2.81, 4.76, 30.86], [-2.84, 8.72, 48.26], [-4.86, 7.87, 48.89], [-5.74, 8.5, 46.78], [-1.48, 7.76, 46.66], [-2.54, 8.51, 44.71], [-4.73, 7.78, 44.76], [-5.75, 8.5, 42.78], [-1.48, 7.76, 42.78], [-2.52, 8.5, 40.83], [-4.7, 7.76, 40.83], [-5.75, 8.5, 38.87], [-1.48, 7.76, 38.87], [-2.52, 8.5, 36.91], [-4.7, 7.76, 36.91], [-5.72, 8.5, 34.91], [-1.54, 7.78, 34.92], [-2.57, 8.48, 32.89], [-4.76, 7.77, 32.86], [-6.0, 8.53, 30.96], [-1.4, 7.75, 30.97], [-0.68, 2.63, 48.26], [1.6, 7.87, 48.89], [0.71, 8.5, 46.78], [0.67, 1.68, 46.66], [-0.38, 2.42, 44.71], [1.73, 7.78, 44.76], [0.71, 8.5, 42.78], [0.68, 1.67, 42.78], [-0.37, 2.41, 40.83], [1.75, 7.76, 40.83], [0.71, 8.5, 38.87], [0.68, 1.67, 38.87], [-0.37, 2.41, 36.91], [1.75, 7.76, 36.91], [0.65, 8.5, 34.96], [0.7, 1.66, 35.01], [-0.5, 2.44, 33.19], [1.65, 7.77, 32.99], [0.81, 8.54, 30.89], [0.42, 1.77, 31.22], [-4.99, 5.68, 48.26], [-2.7, 10.91, 48.89], [-3.59, 11.54, 46.78], [-3.63, 4.72, 46.66], [-4.69, 5.47, 44.71], [-2.57, 10.82, 44.76], [-3.6, 11.54, 42.78], [-3.63, 4.72, 42.78], [-4.67, 5.45, 40.83], [-2.55, 10.8, 40.83], [-3.6, 11.54, 38.87], [-3.63, 4.72, 38.87], [-4.67, 5.45, 36.91], [-2.55, 10.8, 36.91], [-3.59, 11.54, 35.01], [-3.61, 4.72, 34.95], [-4.56, 5.47, 32.94], [-2.43, 10.76, 33.12], [-3.87, 11.72, 31.69], [-3.52, 4.76, 30.97]], "relaxed_positions_A": [[-4.3, 6.52, 7.84], [-2.15, 7.81, 7.11], [-2.14, 9.12, 9.42], [-4.3, 10.64, 9.54], [-4.3, 6.11, 11.7], [-2.15, 7.64, 11.64], [-2.15, 9.13, 13.81], [-4.3, 10.65, 13.81], [-4.3, 6.09, 15.97], [-2.15, 7.61, 15.97], [-2.15, 9.13, 18.12], [-4.3, 4.57, 18.12], [-4.3, 6.09, 20.27], [-2.15, 7.61, 20.27], [-2.15, 9.13, 22.42], [-4.3, 10.65, 22.42], [-4.27, 6.16, 24.51], [-2.14, 7.69, 24.66], [-2.19, 9.34, 26.78], [-4.34, 10.84, 26.86], [-4.13, 5.97, 28.8], [-2.05, 7.57, 28.75], [0.0, 0.43, 7.84], [-6.45, 7.81, 7.11], [-6.45, 9.12, 9.42], [0.01, 4.55, 9.54], [0.0, 0.02, 11.7], [-6.45, 7.64, 11.64], [-6.46, 9.13, 13.81], [0.0, 4.57, 13.81], [-4.3, 12.18, 15.97], [-6.46, 7.61, 15.97], [2.15, 3.04, 18.12], [-4.3, 10.65, 18.12], [0.0, 0.0, 20.27], [-6.46, 7.61, 20.27], [2.15, 3.04, 22.42], [0.0, 4.57, 22.42], [-8.6, 6.08, 24.58], [-6.44, 7.6, 24.54], [-6.3, 9.1, 26.68], [0.01, 4.31, 26.56], [-0.21, 0.48, 28.9], [-6.23, 7.48, 28.75], [0.0, 6.52, 7.84], [-2.15, 1.72, 7.11], [-2.14, 3.03, 9.42], [-4.3, 4.55, 9.54], [0.0, 6.11, 11.7], [-2.15, 1.55, 11.64], [-2.15, 3.04, 13.81], [-4.3, 4.57, 13.81], [0.0, 6.09, 15.97], [2.15, 7.61, 15.97], [-2.15, 3.04, 18.12], [0.0, 4.57, 18.12], [0.0, 6.09, 20.27], [2.15, 7.61, 20.27], [-2.15, 3.04, 22.42], [-4.3, 4.57, 22.42], [-0.05, 6.06, 24.59], [2.13, 7.53, 24.51], [-2.26, 2.96, 26.62], [-4.27, 4.6, 26.6], [-0.04, 5.6, 28.79], [1.72, 7.61, 28.78], [1.47, 5.68, 48.29], [-0.55, 4.83, 48.92], [-1.44, 5.46, 46.81], [2.83, 4.72, 46.69], [1.77, 5.47, 44.74], [-0.42, 4.73, 44.79], [-1.44, 5.46, 42.82], [2.83, 4.72, 42.82], [1.79, 5.46, 40.86], [-0.4, 4.72, 40.86], [-1.44, 5.46, 38.9], [2.83, 4.72, 38.9], [1.79, 5.46, 36.94], [-0.4, 4.72, 36.94], [-1.43, 5.48, 35.01], [2.84, 4.72, 34.95], [1.83, 5.46, 32.95], [-0.36, 4.72, 33.1], [-1.26, 5.38, 31.07], [2.8, 4.76, 30.86], [-2.83, 8.72, 48.29], [-4.85, 7.87, 48.92], [-5.74, 8.5, 46.81], [-1.48, 7.77, 46.69], [-2.53, 8.51, 44.74], [-4.72, 7.78, 44.79], [-5.75, 8.5, 42.82], [-1.47, 7.76, 42.82], [-2.52, 8.5, 40.86], [-4.7, 7.76, 40.86], [-5.75, 8.5, 38.9], [-1.47, 7.76, 38.9], [-2.52, 8.5, 36.94], [-4.7, 7.76, 36.94], [-5.72, 8.5, 34.94], [-1.54, 7.78, 34.94], [-2.57, 8.47, 32.91], [-4.76, 7.77, 32.89], [-6.0, 8.53, 31.0], [-1.4, 7.76, 30.98], [-0.68, 2.64, 48.29], [1.6, 7.87, 48.92], [0.71, 8.5, 46.81], [0.68, 1.68, 46.69], [-0.38, 2.42, 44.74], [1.73, 7.78, 44.79], [0.71, 8.5, 42.82], [0.68, 1.67, 42.82], [-0.37, 2.41, 40.86], [1.75, 7.76, 40.86], [0.71, 8.5, 38.9], [0.68, 1.67, 38.9], [-0.37, 2.41, 36.94], [1.75, 7.76, 36.94], [0.65, 8.5, 34.99], [0.69, 1.66, 35.03], [-0.51, 2.43, 33.21], [1.64, 7.77, 33.0], [0.82, 8.53, 30.9], [0.41, 1.77, 31.22], [-4.99, 5.68, 48.29], [-2.7, 10.91, 48.92], [-3.59, 11.54, 46.81], [-3.63, 4.72, 46.69], [-4.69, 5.47, 44.74], [-2.57, 10.82, 44.79], [-3.6, 11.54, 42.82], [-3.63, 4.72, 42.82], [-4.67, 5.46, 40.86], [-2.55, 10.8, 40.86], [-3.6, 11.54, 38.9], [-3.63, 4.72, 38.9], [-4.67, 5.46, 36.94], [-2.55, 10.8, 36.94], [-3.58, 11.54, 35.03], [-3.61, 4.72, 34.97], [-4.56, 5.47, 32.96], [-2.43, 10.76, 33.13], [-3.87, 11.72, 31.7], [-3.52, 4.76, 30.97]], "largest_force_eV_per_A": 0.017}, "notes_on_the_results": {"warnings": ["r²SCAN all but closes InAs's gap, so its edges are less sure."]}, "run_times": ["structure search with the learned potential PET-MAD and D3 (146 atoms): 319 s on 16 vCPUs (AMD EPYC).", "r²SCAN+rVV10 potentials and edges of a bulk crystal in our DFT code, 2 runs (2 atoms): 3 to 4 s each on 16 vCPUs (AMD EPYC).", "HSE06 band edges of a bulk crystal in our DFT code, 2 runs (2 atoms): 6 to 8 s each on 16 vCPUs (AMD EPYC, Intel Xeon).", "r²SCAN+rVV10 relaxation of a slab in our DFT code, 3 runs (66 to 146 atoms): 41 to 178 s each on 16 vCPUs (AMD EPYC).", "r²SCAN+rVV10 single point of a slab in our DFT code, 3 runs (66 to 146 atoms): 31 to 161 s each on 16 vCPUs (AMD EPYC)."]}